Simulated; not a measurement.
{"property": "segregation of a dopant, solute or vacancy to a planar fault", "host": "SiC", "host_structure": "zinc-blende", "fault": "coherent twin boundary on (1 1 1)", "guest": "Si on a site of C, neutral", "series": ["Guests on sites of C at the coherent twin boundary on (1 1 1) in zinc-blende SiC"], "definition": "A segregation energy is that of the cell with the guest at a site, less that with it at the reference, 8.5 Å from the fault's middle. A negative one means that the fault binds the guest. The twin is a rotated one, which keeps the crystal's polarity. The record is for this charge alone, which needn't be the stable one.", "method": "r²SCAN, with plane waves and PAW, in a fixed periodic cell of 336 sites, in which the faults lie 18 Å apart and the guest 10.7 Å from its images. The learned potential PET-MAD, which knows no charge, relaxed 24 starts, with the guest or its neighbours pushed off each site. r²SCAN relaxed every atom, from each ideal site, shaken and without symmetry. The plane waves faded out smoothly about a cutoff of 390 eV, with Gaussian smearing of 0.01 eV, and energies are taken to zero width. The k-mesh was 2×2×1, shifted off Γ. The DFT code's search for lower electronic states ran on each final structure, and included magnetic ones. HSE06 and PBEsol repeated the main sites as single points on r²SCAN's structures, at 390 and 390 eV. The structures were scaled by 1.000 for PBEsol, which brings the pure host to that functional's own volume. There is no spin–orbit coupling, and no vibration or temperature. Neighbours are listed out to 2.30 Å, or to 1.22 times the nearest one's distance if that is more.", "known_errors": "No segregation energy has been checked against a measurement. Wider or longer cells moved ten guests' energies by 0.003 eV (3%) on average, and at most by 0.019. A search with about three times the starts, and harder shakes, changed one of 32 cases drawn at random by over 0.01 eV: an interstitial H, by 0.08. None of those guests had a lone pair.", "segregation_energy_on_the_site_nearest_the_fault's_middle_eV": {"r2SCAN": 0.002, "HSE06": 0.005, "PBEsol": -0.007}, "agreement": "Every method is within 0.01 of zero.", "lowest_site_near_the_fault": {"height_ang": -1.58, "segregation_energy_eV": {"r2SCAN": -0.025, "HSE06": -0.02, "PBEsol": -0.029}}, "sites": [{"height_ang": 0.95, "segregation_energy_eV": {"r2SCAN": 0.002, "HSE06": 0.005, "PBEsol": -0.007}, "r2SCAN": {"without_the_guest": {"stacking": "hexagonal", "neighbours_ang": "3 Si at 1.885, 1 Si at 1.893", "bader_charge_e": -2.89}, "neighbours_ang": "3 Si at 2.146, 1 Si at 2.166", "move_off_the_site_ang": 0.01, "gap_on_a_mesh_that_misses_the_band_edges_eV": 1.91}}, {"height_ang": -1.58, "segregation_energy_eV": {"r2SCAN": -0.025, "HSE06": -0.02, "PBEsol": -0.029}, "r2SCAN": {"without_the_guest": {"stacking": "cubic", "neighbours_ang": "4 Si at 1.888", "bader_charge_e": -2.89}, "neighbours_ang": "4 Si at 2.149", "move_off_the_site_ang": 0.02, "gap_on_a_mesh_that_misses_the_band_edges_eV": 1.95}}, {"height_ang": 3.46, "segregation_energy_eV": {"r2SCAN": -0.011}, "r2SCAN": {"without_the_guest": {"stacking": "cubic", "neighbours_ang": "4 Si at 1.886", "bader_charge_e": -2.89}, "neighbours_ang": "3 Si at 2.147, 1 Si at 2.153", "move_off_the_site_ang": 0.01, "gap_on_a_mesh_that_misses_the_band_edges_eV": 1.91}}, {"height_ang": -4.09, "segregation_energy_eV": {"r2SCAN": 0.003}, "r2SCAN": {"without_the_guest": {"stacking": "cubic", "neighbours_ang": "4 Si at 1.886", "bader_charge_e": -2.89}, "neighbours_ang": "3 Si at 2.147, 1 Si at 2.152", "move_off_the_site_ang": 0.01, "gap_on_a_mesh_that_misses_the_band_edges_eV": 1.95}}, {"height_ang": -6.61, "segregation_energy_eV": {"r2SCAN": 0.0}, "r2SCAN": {"without_the_guest": {"stacking": "cubic", "neighbours_ang": "4 Si at 1.886", "bader_charge_e": -2.89}, "neighbours_ang": "3 Si at 2.147, 1 Si at 2.152", "move_off_the_site_ang": 0.01, "gap_on_a_mesh_that_misses_the_band_edges_eV": 1.94}}, {"height_ang": 8.49, "role": "the reference", "stands_at_eV": 0.0, "r2SCAN": {"without_the_guest": {"stacking": "cubic", "neighbours_ang": "4 Si at 1.886", "bader_charge_e": -2.89}, "neighbours_ang": "3 Si at 2.147, 1 Si at 2.152", "move_off_the_site_ang": 0.0, "gap_on_a_mesh_that_misses_the_band_edges_eV": 1.92}}], "change_in_the_fault's_energy_for_each_percent_of_those_sites_mJ_per_m2": {"about": "It's an estimate for dilute guests spread at random, with no segregation. One part sums the energies on the 4 atomic planes of C nearest the fault, and is uncertain by about 0.4, from the reference alone. The other is from the fault's own stress, as each per cent changes the lattice by +0.255%, taken as alike along all axes.", "r2SCAN": 0.9, "its_parts": {"from_the_sites": -0.6, "from_the_lattice": 1.5}}, "relaxation_volume_at_the_reference_from_the_cell's_pressure_r2SCAN_ang3": 15.8, "clean_fault_r2SCAN": {"energy_mJ_per_m2": -2.4, "expansion_along_the_normal_ang": 0.007, "volume_for_each_site_ang3": 10.34}, "perfect_crystal_r2SCAN": {"space_group": "F-43m (216)", "unstrained_cell_to_which_the_indices_refer": {"a_ang": 4.356, "b_ang": 4.356, "c_ang": 4.356, "alpha": 90.0, "beta": 90.0, "gamma": 90.0}, "bulk_modulus_at_fixed_shape_and_sites_GPa": 227, "unstrained_gap_eV": 1.72}, "structures_r2SCAN": {"about": "The atoms are those nearest the guest, in Å from it, with z along the fault's normal.", "cell_ang": [[9.241, -5.336, 0.0], [0.0, 10.671, 0.0], [0.0, 0.0, 35.227]], "at_a_height_of_0.95_ang": ["Si 0.000 0.000 0.000", "Si 1.750 1.011 0.721", "Si 0.000 -2.021 0.721", "Si -1.751 1.011 0.721", "Si 0.001 0.001 -2.166", "C 3.153 0.008 -0.006", "C -1.570 -2.735 -0.006", "C 1.570 -2.735 -0.006", "C -3.153 0.008 -0.006", "C 1.584 2.727 -0.006", "C -1.584 2.727 -0.006", "C 1.579 0.913 2.588", "C -0.001 -1.825 2.588", "C -1.581 0.913 2.588", "C 0.001 -1.822 -2.610", "C -1.577 0.912 -2.610", "C 1.580 0.912 -2.610"], "at_the_reference": ["Si 0.000 0.000 0.000", "Si 1.750 1.010 0.725", "Si 0.000 -2.021 0.725", "Si -1.750 1.010 0.725", "Si 0.000 0.000 -2.152", "C 1.579 2.731 0.004", "C 3.154 0.002 0.004", "C -1.576 -2.732 0.004", "C 1.576 -2.732 0.004", "C -3.154 0.002 0.004", "C -1.578 2.731 0.004", "C -1.580 -0.912 -2.586", "C 1.580 -0.912 -2.586", "C 0.000 1.825 -2.586", "C 1.580 0.912 2.594", "C 0.000 -1.825 2.594", "C -1.580 0.912 2.594"]}, "run_times": ["r²SCAN relaxation of the perfect crystal, in the DFT code (2 atoms): 8 s on 8 vCPUs (AMD EPYC).", "r²SCAN relaxation of a fault, with single points of it and of the perfect crystal, in the DFT code (28 atoms): 40 s on 16 vCPUs (AMD EPYC).", "a search of a guest's sites and forms on the learned potential PET-MAD (336 atoms): 174 s on 16 vCPUs (Intel Xeon).", "r²SCAN runs of the wide cell without a guest, in the DFT code, 2 runs (336 atoms): 25 to 84 s each on 16 vCPUs (AMD EPYC, Intel Xeon).", "r²SCAN relaxation and single point of a guest at one site, in the DFT code, 6 runs (336 atoms): 209 to 364 s each on 16 vCPUs (AMD EPYC, AMD EPYC 9R45, Intel Xeon 6975P-C).", "HSE06 single points on r²SCAN's structures, in the DFT code (336 atoms): 2,395 s on 32 vCPUs (AMD EPYC 9755).", "PBEsol search for the perfect crystal's volume, in the DFT code (2 atoms): 3 s on 8 vCPUs (AMD EPYC).", "PBEsol single points on r²SCAN's structures, in the DFT code, 3 runs (336 atoms): 140 to 154 s each on 16 vCPUs (AMD EPYC, Intel Xeon 6975P-C)."]}